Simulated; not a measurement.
{"property": "nucleation of a metal on a surface: a small cluster, flat against heaped", "metal": "Pd", "atoms": 4, "substrate": "Si(111), with one CH₃ on each top Si atom", "series": ["Pd clusters on Si(111), with one CH₃ on each top Si atom, by the number of atoms", "Clusters of 4 atoms on Si(111), with one CH₃ on each top Si atom, by the metal", "Clusters of 4 Pd atoms, by the substrate"], "slab": "The slab was cut from the bulk crystal, with 3 bilayers and an H-capped back. The lowest bilayer and its H are held. Its cell has 99 atoms. A cluster on top may be only metastable, and bindings can't be compared between metals here.", "method": "Plane-wave PAW DFT, with a dipole correction, a 2×2 k-mesh and 0.03 eV of Gaussian smearing, from which the energies are extrapolated to none. r²SCAN+rVV10 (cutoff 510 eV) chose the structures. PBEsol (510 eV) and rev-vdW-DF2 (510 eV) relaxed those again wherever they give a value, with no wider search. All are on r²SCAN+rVV10's lattice. HSE06+D3(BJ) (510 eV) gives single points on r²SCAN+rVV10's structures. In the DFT code each final energy had a search for lower electronic states with collinear spins, which doesn't try every magnetic order. There is no spin–orbit, zero-point or thermal term, and no vibrations were calculated. The free atom is in each method's lowest state, which needn't be the real atom's.", "search": "The learned potentials PET-MAD-S v1.6.0 and PET-OMat-S v1.0.0 (with D3) and a third one relaxed 558 random, grown and altered starts, some of them as deep as the lone adatom, and any that split or came within 4.3 Å of its periodic image was dropped. r²SCAN+rVV10 at 450 eV on a 1×1 k-mesh shifted off Γ began to relax 27 of their low structures, and went on with 10, of which 7 had the full settings. A potential also chose some of the relaxations' steps, but every structure here ends on DFT's own forces (at most 0.06 eV/Å, or 0.08 in the other relaxed methods).", "definitions": "A cluster is heaped if an atom sits on top of others, or stands over 1.2 Å above one and clearly further from the slab, so an upright one counts. Any other is called flat, and can be tilted, puckered or even three-dimensional. Either may be a saddle. One under which a bond of the slab has parted counts apart, as reacted. Reactions, alloying and defects weren't searched for. But for their difference, the energies are of the lower of flat and heaped, and a positive binding is a gain.", "known_errors": "This method missed our own marks against measurements. In r²SCAN+rVV10, dimers' binding on metals had a median error of 47% (0.09 eV; always guessing the measured median gives 34%), too strong in 6 of 14, with the right sign in 10 of 11 changes over 0.1 eV. Lone atoms' binding, nearly all on metals, had a median error of 26% (0.53 eV; always guessing the measured median gives 15%), too strong in 21 of 26, with the right sign in 48 of 62 changes over 0.1 eV. Whether the flat cluster of six is the lower gave the observed wetting in 50 of 59 pairs, and wrongly said 'wets' in 9 and 'does not wet' in 0, while guessing that metals alone are wetted gets 50. No nitride, silica or passivated face was among these. A search of twice the effort from another seed, on 25 random pairs of this sort, ended over 0.1 eV lower for 8 of 129 structures and as much higher for 1 (by at most 1.2 eV, or 11% of that one's binding against free atoms). It found 6 forms that the first hadn't, and missed 3. With a denser mesh (and a metal one layer thicker) or a wider sheet, the binding per atom of 12 clusters of four against free atoms moved by at most 0.09 eV (2%). Heaped less flat moved by at most 0.11 eV (10% of its mean size), but for one case whose new search missed the lowest heap, by 2.0 eV.", "doubts": ["Bulk Pd is magnetic in r²SCAN+rVV10, which the real metal isn't.", "Some of these results are doubtful; see the notes after them."], "note": "Its flat form's atoms differ in height by 1.9 Å, so that form isn't a level layer.", "energies_eV": {"heaped less flat, for the whole cluster (positive if flat is lower)": {"r²SCAN+rVV10": 6.64, "PBEsol": 7.88, "HSE06+D3(BJ)": 7.25}, "binding per atom, against lone adatoms": {"r²SCAN+rVV10": 0.32, "PBEsol": 0.27, "HSE06+D3(BJ)": 0.32}, "binding of the last atom, against a lone adatom": {"r²SCAN+rVV10": 5.95, "PBEsol": 6.34}, "energy per atom over the bulk metal": {"r²SCAN+rVV10": 0.58, "PBEsol": 0.23}, "binding per atom, against free atoms": {"r²SCAN+rVV10": 3.86, "PBEsol": 4.22, "HSE06+D3(BJ)": 3.47}, "binding against two clusters, of 2 and 2 atoms": {"r²SCAN+rVV10": 1.03, "PBEsol": 0.92, "HSE06+D3(BJ)": 0.9}}, "agreement_on_the_sign": {"heaped less flat, for the whole cluster (positive if flat is lower)": "all 3 methods agree", "binding per atom, against lone adatoms": "all 3 methods agree"}, "changes_of_form": ["In rev-vdW-DF2 the flat cluster reacted with the surface."], "reacted_over_the_lowest_intact_in_r²SCAN+rVV10_eV": 0.34, "structures_in_r²SCAN+rVV10": {"surface_cell_ang": [[11.53, 0.0], [-5.77, 9.99]], "flat": {"shape": "three-dimensional", "raised_atoms": 0, "distances_between_neighbours_ang": [2.85, 2.85, 2.85], "each_atom's_nearest_in_the_slab_ang": ["Si 2.36, Si 2.39, Si 2.39, Si 2.42, Si 2.47, Si 2.47", "Si 2.44, Si 2.44, Si 2.45, Si 2.67, Si 2.68, Si 2.68", "Si 2.36, Si 2.39, Si 2.39, Si 2.42, Si 2.47, Si 2.47", "Si 2.36, Si 2.39, Si 2.39, Si 2.43, Si 2.47, Si 2.47"], "heights_over_the_clean_slab's_highest_atom_but_H_ang": [-2.47, -4.35, -2.47, -2.46], "largest_move_of_a_slab_atom_but_H_ang": 0.44, "atoms'_Hirshfeld_moments_muB": [0.0, 0.0, 0.0, 0.0], "moment_of_the_cell_muB": 0.0, "highest_filled_and_lowest_empty_level_on_the_mesh_from_the_vacuum_eV": [-3.15, -2.85], "binding_within_the_cluster_lifted_off_and_frozen_eV": 4.62, "binding_of_that_frozen_cluster_to_the_slab_eV": 10.83, "distance_to_its_periodic_image_ang": 7.8, "atoms_from_its_middle_ang": ["Pd -1.85 -1.07 0.46", "Pd 0.00 0.00 -1.41", "Pd 0.00 2.14 0.47", "Pd 1.85 -1.07 0.48"], "nearest_slab_atoms_ang": ["Si -0.01 0.00 1.47", "Si 2.23 1.29 0.27", "Si 0.00 -2.57 0.27", "Si -2.22 1.28 0.27", "Si -3.95 -2.28 0.29", "Si -0.01 4.56 0.29", "Si 3.95 -2.28 0.29", "Si 2.03 1.17 -2.12", "Si 0.00 -2.34 -2.12", "Si -2.03 1.17 -2.12", "Si 1.97 3.46 1.16", "Si -2.00 -3.44 1.17", "Si -3.98 -0.02 1.16", "Si 2.01 -3.44 1.16", "Si -1.98 3.45 1.16", "Si 3.98 -0.01 1.17", "Si 1.94 -1.12 -2.87", "Si 0.00 2.25 -2.87", "Si -1.95 -1.12 -2.87", "H 2.94 -0.02 3.42", "H -1.44 2.56 3.42", "H -1.49 -2.53 3.42", "H 2.41 -2.52 3.44", "H -3.38 -0.83 3.44", "H 0.97 3.34 3.44"]}, "heaped": {"shape": "three-dimensional", "raised_atoms": 1, "distances_between_neighbours_ang": [2.53, 2.53, 2.53, 2.62, 2.62, 2.62], "each_atom's_nearest_in_the_slab_ang": ["H 2.06, H 2.31, C 2.51", "H 2.10, H 2.26, C 2.51", "H 2.06, H 2.31, C 2.51", "H 4.34"], "heights_over_the_clean_slab's_highest_atom_but_H_ang": [2.32, 2.33, 2.33, 4.35], "largest_move_of_a_slab_atom_but_H_ang": 0.19, "bader_charge_e": -0.02, "atoms'_Hirshfeld_moments_muB": [0.5, 0.5, 0.5, 0.6], "moment_of_the_cell_muB": 2.0, "highest_filled_and_lowest_empty_level_on_the_mesh_from_the_vacuum_eV": [-4.12, -3.63], "binding_within_the_cluster_lifted_off_and_frozen_eV": 7.55, "binding_of_that_frozen_cluster_to_the_slab_eV": 1.27, "distance_to_its_periodic_image_ang": 8.9, "atoms_from_its_middle_ang": ["Pd 0.00 1.51 -0.51", "Pd -1.31 -0.76 -0.50", "Pd 1.31 -0.76 -0.51", "Pd 0.00 0.00 1.52"], "nearest_slab_atoms_ang": ["H 0.70 1.67 -2.44", "H 1.07 -1.41 -2.44", "H -1.81 -0.16 -2.45", "H -1.45 -1.93 -2.44", "H -1.01 2.26 -2.45", "H 2.44 -0.23 -2.45", "C 2.07 -1.19 -2.85", "C -2.10 -1.15 -2.85", "C 0.00 2.43 -2.85", "H 2.76 -1.98 -2.58", "H 0.34 3.42 -2.57", "H -3.14 -1.35 -2.58"]}, "reacted": {"shape": "planar", "distances_between_neighbours_ang": [2.81, 2.85, 2.95], "each_atom's_nearest_in_the_slab_ang": ["Si 2.36, Si 2.45, Si 2.54, Si 2.54, Si 2.56, Si 2.60", "Si 2.34, Si 2.38, Si 2.44, Si 2.47, Si 2.49, Si 2.55", "Si 2.34, Si 2.44, Si 2.45, Si 2.49, Si 2.54, Si 2.55", "Si 2.36, Si 2.37, Si 2.45, Si 2.47, Si 2.53, Si 2.53"], "heights_over_the_clean_slab's_highest_atom_but_H_ang": [-3.84, -2.56, -3.79, -2.38], "slab_bonds_parted": {"Si–Si": 2}, "largest_move_of_a_slab_atom_but_H_ang": 0.68, "atoms'_Hirshfeld_moments_muB": [0.0, 0.0, 0.0, 0.0], "moment_of_the_cell_muB": 0.0, "highest_filled_and_lowest_empty_level_on_the_mesh_from_the_vacuum_eV": [-3.29, -2.91], "distance_to_its_periodic_image_ang": 6.7, "atoms_from_its_middle_ang": ["Pd 1.13 0.30 -0.70", "Pd 0.52 2.77 0.58", "Pd -0.44 -2.77 -0.65", "Pd -1.20 -0.30 0.76"], "nearest_slab_atoms_ang": ["Si 0.58 -1.40 -2.24", "Si -1.69 2.00 0.40", "Si 0.79 -1.53 1.07", "Si 2.72 1.88 0.61", "Si -1.40 -2.68 1.60", "Si 0.88 0.68 1.80", "Si -3.29 -1.54 0.55", "Si 2.53 1.95 -1.85", "Si -1.39 4.15 1.34", "Si -3.37 0.70 1.40", "Si 0.58 5.26 0.48", "Si 0.59 -3.73 -2.70", "Si -1.33 -4.84 0.54", "Si 2.58 -0.29 -2.70", "Si -1.38 -4.80 -1.87", "Si 2.53 4.13 1.36", "Si 0.56 3.02 -2.66", "Si -1.41 1.92 -1.94", "H -2.33 0.78 3.66", "Si -1.43 -0.30 -2.72", "Si -3.28 -1.48 -1.85"]}}, "states_in_HSE06+D3(BJ)": {"flat": {"moment_of_the_cell_muB": 0.0, "highest_filled_and_lowest_empty_level_on_the_mesh_from_the_vacuum_eV": [-3.27, -2.68]}, "heaped": {"moment_of_the_cell_muB": 2.0, "highest_filled_and_lowest_empty_level_on_the_mesh_from_the_vacuum_eV": [-4.85, -3.27]}, "clean slab": {"band_edges_from_the_vacuum_on_a_3x3_mesh_through_Gamma_eV": [-4.23, -2.56]}, "D3's_part_of_heaped_less_flat_which_can_jump_with_coordination_eV": 1.98}, "lone_adatom": {"binding_against_the_free_atom_eV": {"r²SCAN+rVV10": 3.55, "PBEsol": 3.95, "rev-vdW-DF2": 3.05, "HSE06+D3(BJ)": 3.15}, "in_r²SCAN+rVV10": {"each_atom's_nearest_in_the_slab_ang": ["Si 2.37, Si 2.37, Si 2.37, Si 2.49, Si 2.50, Si 2.50"], "heights_over_the_clean_slab's_highest_atom_but_H_ang": [-2.91], "largest_move_of_a_slab_atom_but_H_ang": 0.14, "atoms'_Hirshfeld_moments_muB": [0.0], "moment_of_the_cell_muB": 0.0, "highest_filled_and_lowest_empty_level_on_the_mesh_from_the_vacuum_eV": [-3.73, -2.7]}}, "free_atom's_unpaired_electrons": {"r²SCAN+rVV10": 0.0, "PBEsol": 0.0, "rev-vdW-DF2": 0.0, "HSE06+D3(BJ)": 0.0}, "bulk_metal_cohesive_energy_eV": {"r²SCAN+rVV10": 4.44, "PBEsol": 4.44, "rev-vdW-DF2": 4.02}, "clean_slab_in_r²SCAN+rVV10": {"band_edges_from_the_vacuum_on_a_3x3_mesh_through_Gamma_eV": [-3.96, -2.72]}, "other_runs": "Those of the lone adatom, the clean slab and the other references are in this pair's record of two atoms, and each smaller cluster's in its own.", "notes_on_the_results": {"doubts": ["The lone adatom lies 2.9 Å below the slab's highest atom but H, and so in the surface or a hollow of it.", "An atom of the flat cluster lies 4.3 Å below the slab's highest atom but H, and so in the surface or a hollow of it.", "The cluster that the energies use lies wholly beneath the slab's top layer, so they say nothing of how the metal binds to this surface or wets it.", "The flat cluster lies down in the surface or beneath it, and the heaped one higher, so heaped less flat compares two places, and isn't a preference of shape.", "The lowest cluster of 3 lies at another depth than this size's, by over 1.5 Å. So a binding that counts from such a one includes a change of place, and can be large and of either sign.", "With 2 and 3 Pd a reacted structure lies lower in r²SCAN+rVV10, so the intact ones that the energies use are only metastable."]}, "run_times": ["relaxations with a learned potential, and not DFT, 5 runs (103 atoms): 1 to 20 s each on one shared H100.", "search for a cluster's structures on the learned potential PET-MAD-S v1.6.0 (103 atoms): 846 s on 8 vCPUs (Intel Xeon).", "search for a cluster's structures on the learned potential PET-OMat-S v1.0.0 (103 atoms): 1,085 s on 8 vCPUs (AMD EPYC).", "r²SCAN+rVV10 points of a first look at a cluster, in the DFT code, 11 runs (103 atoms): 68 to 211 s each on 8 vCPUs (AMD EPYC, AMD EPYC 9755, Intel Xeon).", "r²SCAN+rVV10 points of a first look at a cluster (first steps chosen on PET-MAD-S v1.6.0, corrected to them), in the DFT code, 4 runs (103 atoms): 75 to 112 s each on 8 vCPUs (AMD EPYC, AMD EPYC 9755).", "r²SCAN+rVV10 points of a first look at a cluster (first steps chosen on PET-OMat-S v1.0.0, corrected to them), in the DFT code, 8 runs (103 atoms): 94 to 165 s each on 8 vCPUs (AMD EPYC, AMD EPYC 9755).", "r²SCAN+rVV10 points that relax a cluster (first steps chosen on PET-OMat-S v1.0.0, corrected to them), in the DFT code, 2 runs (103 atoms): 864 to 1,373 s each on 8 vCPUs (Intel Xeon).", "r²SCAN+rVV10 points that relax a cluster, in the DFT code, 5 runs (103 atoms): 39 to 134 s each on 8 vCPUs (AMD EPYC, Intel Xeon).", "r²SCAN+rVV10 points that relax a cluster, with the search for lower states, in the DFT code, 5 runs (103 atoms): 274 to 540 s each on 16 vCPUs (AMD EPYC, Intel Xeon).", "r²SCAN+rVV10 points that relax a cluster, with the search for lower states (first steps chosen on PET-OMat-S v1.0.0, corrected to them), in the DFT code (103 atoms): 526 s on 16 vCPUs (AMD EPYC).", "search for a cluster's structures at the lone adatom's depth, on the learned potential PET-MAD-S v1.6.0, 3 runs (103 atoms): 118 to 269 s each on 16 vCPUs (AMD EPYC).", "search for a cluster's structures at the lone adatom's depth, on the learned potential PET-OMat-S v1.0.0, 3 runs (103 atoms): 129 to 248 s each on 16 vCPUs (AMD EPYC).", "r²SCAN+rVV10 points that relax a cluster (first steps chosen on PET-MAD-S v1.6.0, corrected to them), in the DFT code (103 atoms): 45 s on 8 vCPUs (AMD EPYC).", "r²SCAN+rVV10 points of a first look at a cluster (first steps chosen on PET-MAD-S v1.6.0, corrected to them), in the DFT code, 3 runs (103 atoms): 22 to 41 s each on one H100.", "r²SCAN+rVV10 points of a first look at a cluster (first steps chosen on PET-OMat-S v1.0.0, corrected to them), in the DFT code (103 atoms): 55 s on one H100.", "r²SCAN+rVV10 points that relax a cluster (first steps chosen on PET-MAD-S v1.6.0, corrected to them), in the DFT code, 2 runs (103 atoms): 17 to 18 s each on one H100.", "r²SCAN+rVV10 points that relax a cluster, with the search for lower states (first steps chosen on PET-MAD-S v1.6.0, corrected to them), in the DFT code (103 atoms): 38 s on one H100.", "PBEsol points that relax a cluster, with the search for lower states (first steps chosen on PET-MAD-S v1.6.0, corrected to them), in the DFT code (103 atoms): 46 s on one H100.", "rev-vdW-DF2 points that relax a cluster, with the search for lower states (first steps chosen on PET-MAD-S v1.6.0, corrected to them), in the DFT code (103 atoms): 27 s on one H100.", "HSE06+D3(BJ) single point of a cluster on its slab, with the search for lower states, in the DFT code (103 atoms): 43 s on one H100.", "r²SCAN+rVV10 single points of a cluster lifted off its slab, with the search for lower states, in the DFT code (4 atoms): 11 s on one H100.", "PBEsol points that relax a cluster, with the search for lower states, in the DFT code (103 atoms): 3,023 s on 16 vCPUs (Intel Xeon).", "rev-vdW-DF2 points that relax a cluster, with the search for lower states, in the DFT code (103 atoms): 442 s on 16 vCPUs (Intel Xeon).", "HSE06+D3(BJ) single point of a cluster on its slab, with the search for lower states, in the DFT code (103 atoms): 1,283 s on 32 vCPUs (AMD EPYC).", "r²SCAN+rVV10 single points of a cluster lifted off its slab, with the search for lower states, in the DFT code (4 atoms): 56 s on 8 vCPUs (AMD EPYC)."]}